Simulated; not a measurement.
{"formula": "VMnGe", "space_group": "Pnma", "property": "Bader charges", "method": {"name": "r²SCAN, with Bader's analysis of the density", "program": "our DFT code", "known_error": "In our tests on over 100 crystals, our DFT code's and VASP's mean charges of an element differed by 0.01 e in the median, and by about 0.3 e at most, in perchlorates, where our DFT code's match a calculation with all the electrons."}, "notes": ["A Bader charge is not an oxidation state: in a salt it's usually smaller, and in an alloy it also counts how the atoms share the space.", "Our own script averages the atoms' charges, and gives any maximum of the density on a bond between two like atoms of a non-metal or metalloid to those atoms.", "Electrons between the atoms, as in an electride, count as an atom's unless the density has a maximum there.", "The remaining notes are on the crystal's structure and ground state.", "r²SCAN can give a metal moments that are too large, or that the real one lacks, and can choose the wrong order.", "r²SCAN's large moments on Mn made several metals' volumes over 5% too large in our tests."], "values": {"mean_charges_e": {"V": 0.95, "Mn": 0.28, "Ge": -1.23}, "mean_basin_volumes_Å3": {"V": 11.5, "Mn": 12.4, "Ge": 18.9}}, "structure": {"cell": {"a": 6.187, "b": 3.597, "c": 7.684}, "sites": [["V", "4c", 0.054, 0.25, 0.1981], ["Mn", "4c", 0.1374, 0.25, 0.5689], ["Ge", "4c", 0.2291, 0.25, 0.8793]], "relaxed_in": "r²SCAN", "starting_structure": "a guess, made by putting other elements into another crystal's structure, and relaxing or resizing it with learned potentials"}, "ground_state": {"method": "r²SCAN", "program": "our DFT code", "energy_above_hull_meV_per_atom": 30, "magnetic_order": "ferrimagnetic"}, "run_times": {"this_property": ["Our DFT code, r²SCAN single point with Bader charges (12 atoms, 540 k-points, spin-polarised): 58 s on 16 vCPUs (AMD EPYC)."]}}